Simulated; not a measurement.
{"material": "Fm-3m Pb(100) on P3₁21 GeO₂(10-11)", "family": "metals on semiconductors and insulators", "design": {"substrate": "GeO2 P3_121", "film": "Pb", "fit": 1}, "method": "One abrupt interface between two stoichiometric slabs in vacuum, at 0 K, with the film strained to the substrate. Indices are on the axes of each space group's standard setting. Each crystal was relaxed beforehand in r²SCAN+rVV10 in VASP. The learned potential PET-MAD ranked its faces and endings, and with D3 chose the arrangement, and but for magnetic metals and some other magnets set the film's thinning and inner displacements and each slab's far face, which DFT holds as they are. r²SCAN+rVV10 in our DFT code (PAW, 480 eV, dipole correction) relaxed up to 6 Å on each side of the interface, and the same atoms of each slab alone, for up to three pairs of endings. The values are those of the pair with the highest work of separation less the cost of its two cuts, which is the potential's less what the bare slabs gain in DFT. Band edges are those of the unstrained bulk crystals in HSE06, plus any spin–orbit shift from r²SCAN in VASP, lined up by the atoms' potentials in each slab's middle, and followed to the interface along any field there.", "check_against_measurements": {"summary": "The barriers were compared with published measurements on 249 pairs, whatever face was measured and with a pair's two barriers related by its measured gap, and were 0.45 eV off for electrons and 0.53 for holes (root mean square), with the largest misses on wide gaps. Their differences between two substrates under one metal beat predicting none, though for electrons only narrowly without the gaps of over 5 eV, but those between two metals on one substrate didn't: they were 0.44 eV off against 0.38, though 70% of those measured at 0.2 eV or more had the right sign. The works were compared with those of 62 pairs, mostly from liquid drops on ceramics or glass and then raised by 28% (the median by which the solid metals' calculated surface energies exceed their liquids' measured surface tensions), and were 0.76 J/m² too high on average, most of all on nitrides, SiC and diamond, and their differences were worse than predicting none (1.04 against 0.54 J/m²). The dipole is unchecked. Where two metals' barriers were calculated to differ by 0.65 eV or more, the measured difference was typically a third of that, so a ranking of metals is the calculation's, and may not hold in real contacts. The 25 electron barriers that were calculated at 0.6 eV or less, with 1.5 eV or more for holes, were 0.5 eV too low on average. About a fifth of the library was added after this comparison: most of its magnets, ordered alloys and semimetals, every crystal of over 24 atoms, and those with Pr, Nd or a noble gas. Eleven electron barriers with those metals, seven of them Cr's, were then 0.77 eV off, or 0.43 without Cr on BN, which was 2.2 eV too low. Three more were stopped unfinished.", "properties": {"electron barrier": {"bar": "missed, with an error in a change of substrate of 0.63 eV, against a bar of 0.40 and 1.31 for predicting no change", "least_change_taken_as_resolved": "0.65 eV"}, "hole barrier": {"bar": "missed, with an error in a change of substrate of 0.80 eV, against a bar of 0.40 and 1.71 for predicting no change", "least_change_taken_as_resolved": "0.8 eV"}}, "failed": {"a barrier's change between two metals on one substrate": "an error of 0.44 eV, against a bar of 0.40 and 0.38 for predicting no change", "work of separation": "an error in a change of 1.04 J/m², against a bar of 0.45 and 0.54 for predicting no change"}}, "known_limit": "Against measurements of liquid metals on crystals with a gap, this method's works of separation did worse than predicting no change. They are those of ideal, clean faces, and can be many times the measured ones, above all on diamond, SiC and nitrides.", "warnings": ["Nothing tests how far the two crystals would react in time, or whether this interface could be grown. Other faces, endings or oxygen contents can give very different values."], "caution": "Some of these results are doubtful; see the notes after them.", "substrate": {"formula": "GeO2", "space_group": "P3_121", "lattice_lengths_A": [4.927, 4.927, 5.651], "face": "(10-11)", "cells_in_the_ending": 1, "outer_planes_before_relaxing": "O, GeO at 0.9 Å, GeO₂ at 1.3 Å, GeO at 1.8 Å", "on_the_relaxed_bare_face": "each element's outermost atom lies at a depth of 0.0 Å for O and 1.1 Å for Ge", "hse06_gap_eV": 5.43, "r2scan_rvv10_gap_without_spin_orbit_coupling_eV": 4.14, "spin_orbit_coupling_included": true, "bare_ionisation_energy_eV": 9.53, "bare_electron_affinity_eV": 4.1}, "film": {"formula": "Pb", "space_group": "Fm-3m", "lattice_lengths_A": [4.963, 4.963, 4.963], "face": "(100)", "cells_in_the_ending": 1, "outer_planes_before_relaxing": "Pb, Pb at 2.5 Å", "note": "The lattice lengths are the unstrained crystal's, and the bare levels the strained film's.", "bare_work_function_eV": 3.78}, "fit": "3 cells of Pb(100) on 1 of GeO₂(10-11), with [001] along [1-210], in 34.9 Å² and 69 atoms; the film is strained by −0.7% and −4.9% in the plane and +5.0% along its normal", "values": {"electron_barrier_eV": 1.16, "hole_barrier_eV": 4.27, "work_of_separation_J_per_m2": 0.9, "shortest_distance_across_A": 2.28, "interface_dipole_eV": -1.48}, "standard_errors": {"electron_barrier_eV": 0.06, "hole_barrier_eV": 0.06, "interface_dipole_eV": 0.06}, "definitions": {"electron_barrier_eV": "The substrate's conduction edge less the Fermi level.", "hole_barrier_eV": "The Fermi level less the substrate's valence edge.", "work_of_separation_J_per_m2": "The energy to part the interface into two relaxed slabs, with the film still strained.", "shortest_distance_across_A": "The shortest distance between an atom of the substrate and one of the film.", "interface_dipole_eV": "How far joining raises the film's levels against the substrate's, from where a common vacuum level puts them.", "standard_errors": "Rough allowances for tied endings, a field in a slab, charge in r²SCAN's bands or a semimetal's gap on the k-mesh. They aren't statistical, and leave out the method's own error."}, "search": ["the learned potential PET-MAD, with D3's dispersion, relaxed 32 placings, and has a work of separation of 0.86 J/m² for this one", "GeO₂ ends, before relaxing and in one cell of its face, in O, GeO at 0.9 Å, GeO₂ at 1.3 Å, GeO at 1.8 Å"], "other_endings": [], "bonding": "shortest distance across 2.28 Å (Pb–O, the film's atom first); contacts within 1.17 times their covalent radii and 0.7 Å of both atoms' shortest: Pb–O 2.9 per nm² at 2.28 Å, Pb–Ge 2.9 per nm² at 2.85 Å", "structure": {"cell_A": [[4.927, 0.0, 0.0], [-2.464, 7.081, 0.0], [0.0, 0.0, 46.08]], "symbols": "O O Ge O Ge O Ge O O O O Ge O Ge O Ge O O O O Ge O Ge O Ge O O O O Ge O Ge O Ge O O O O Ge O Ge O Ge O O O O Ge O Ge O Ge O O Pb Pb Pb Pb Pb Pb Pb Pb Pb Pb Pb Pb Pb Pb Pb", "substrate_atoms": 54, "positions_from_the_learned_potential_A": [[1.52, 1.93, 6.94], [-0.45, 4.03, 7.65], [1.49, 7.06, 9.04], [2.32, 5.78, 8.23], [0.6, 2.66, 8.09], [-0.18, 6.81, 8.78], [-1.0, 5.26, 8.68], [-0.54, 1.62, 9.09], [1.4, 3.35, 9.57], [-1.03, 4.8, 10.39], [1.8, 6.72, 10.99], [1.16, 2.75, 11.17], [2.0, 1.22, 11.47], [2.81, 5.28, 11.63], [-0.42, 2.46, 11.85], [3.62, 1.0, 12.05], [1.73, 4.05, 12.2], [-1.17, 5.78, 12.99], [3.76, 0.46, 13.7], [1.73, 2.19, 14.48], [-1.36, 5.3, 14.66], [-0.56, 3.77, 14.95], [2.73, 0.87, 15.04], [1.91, 5.05, 15.14], [1.1, 3.52, 15.43], [-0.74, 6.62, 15.6], [3.76, 1.27, 16.39], [1.3, 3.04, 17.1], [-0.74, 4.77, 17.89], [3.56, 0.79, 18.06], [1.91, 6.34, 18.35], [0.26, 3.44, 18.45], [1.91, 0.54, 18.55], [-1.36, 6.09, 18.83], [4.19, 2.12, 19.01], [1.3, 3.85, 19.8], [-1.17, 5.61, 20.51], [4.17, 0.27, 21.29], [1.1, 3.37, 21.47], [1.9, 1.86, 21.85], [2.7, 6.02, 21.82], [-0.55, 3.12, 21.96], [3.57, 1.59, 22.25], [1.74, 4.69, 22.42], [-1.22, 6.47, 23.18], [3.8, 1.06, 23.91], [1.98, 2.87, 25.08], [-1.17, 5.84, 24.78], [-0.18, 4.43, 24.89], [2.96, 1.48, 25.37], [2.26, 5.64, 25.73], [1.16, 4.14, 26.04], [1.9, 0.1, 25.82], [4.03, 1.64, 26.74], [0.32, 0.02, 39.14], [2.78, 0.03, 36.65], [0.31, 0.03, 33.95], [2.73, 0.07, 31.34], [0.29, 0.01, 27.72], [0.32, 4.74, 39.14], [2.78, 4.75, 36.65], [0.31, 4.75, 33.95], [2.72, 4.82, 31.45], [0.43, 4.63, 28.72], [2.78, 2.38, 39.14], [0.31, 2.39, 36.65], [2.78, 2.39, 33.95], [0.28, 2.39, 31.4], [2.88, 2.49, 28.92]], "relaxed_positions_A": [[1.52, 1.93, 6.94], [-0.45, 4.03, 7.65], [1.49, 7.06, 9.04], [2.32, 5.78, 8.23], [0.6, 2.66, 8.09], [-0.18, 6.81, 8.78], [-1.0, 5.26, 8.68], [-0.54, 1.62, 9.09], [1.4, 3.35, 9.57], [-1.03, 4.8, 10.39], [1.8, 6.72, 10.99], [1.16, 2.75, 11.17], [2.0, 1.22, 11.47], [2.81, 5.28, 11.63], [-0.42, 2.46, 11.85], [3.62, 1.0, 12.05], [1.73, 4.05, 12.2], [-1.17, 5.78, 12.99], [3.76, 0.46, 13.7], [1.73, 2.19, 14.48], [-1.36, 5.3, 14.66], [-0.56, 3.77, 14.95], [2.73, 0.87, 15.04], [1.91, 5.05, 15.14], [1.1, 3.52, 15.43], [-0.74, 6.62, 15.6], [3.76, 1.27, 16.39], [1.3, 3.04, 17.1], [-0.74, 4.77, 17.89], [3.56, 0.79, 18.06], [1.91, 6.34, 18.35], [0.26, 3.44, 18.45], [1.91, 0.54, 18.55], [-1.36, 6.09, 18.83], [4.19, 2.12, 19.01], [1.3, 3.85, 19.8], [-1.17, 5.61, 20.51], [4.18, 0.27, 21.27], [1.1, 3.37, 21.48], [1.91, 1.85, 21.8], [2.71, 6.03, 21.84], [-0.56, 3.11, 21.93], [3.57, 1.59, 22.25], [1.74, 4.7, 22.41], [-1.19, 6.47, 23.17], [3.81, 1.04, 23.89], [1.98, 2.86, 25.0], [-1.15, 5.84, 24.79], [-0.17, 4.42, 24.84], [2.97, 1.48, 25.36], [2.27, 5.62, 25.68], [1.18, 4.12, 25.99], [1.93, 0.09, 25.8], [4.04, 1.66, 26.71], [0.4, -0.03, 39.13], [2.86, -0.03, 36.63], [0.4, -0.03, 33.93], [2.67, 0.08, 31.31], [0.25, 0.0, 27.8], [0.4, 4.69, 39.13], [2.86, 4.69, 36.63], [0.4, 4.69, 33.93], [2.73, 4.81, 31.47], [0.46, 4.67, 28.69], [2.87, 2.33, 39.13], [0.4, 2.33, 36.63], [2.86, 2.33, 33.93], [0.21, 2.31, 31.31], [2.89, 2.53, 28.86]], "largest_force_eV_per_A": 0.037}, "notes_on_the_results": {"warnings": ["The slab of GeO₂ carries a field, by which its levels are put 0.38 eV higher at the interface than in its middle. The values are less sure for that.", "Alone, the slab of GeO₂ has states deep in its gap, as a face that isn't fully reconstructed does. Its bare levels, the dipole and the work may therefore be far from a real surface's, and so may the line-up where the crystals hardly bond.", "Alone, the slab of GeO₂ has rearranged, moving an atom of O by 2.0 Å. Its bare levels are that slab's, and the work is measured against it."]}, "run_times": ["structure search with the learned potential PET-MAD and D3 (69 atoms): 250 s on 16 vCPUs (AMD EPYC).", "r²SCAN+rVV10 potentials and edges of a bulk crystal in our DFT code (9 atoms): 4 s on 16 vCPUs (AMD EPYC).", "HSE06 band edges of a bulk crystal in our DFT code (9 atoms): 9 s on 16 vCPUs (AMD EPYC).", "r²SCAN+rVV10 relaxation of a slab in our DFT code, 3 runs (15 to 69 atoms): 23 to 295 s each on 16 vCPUs (Intel Xeon).", "r²SCAN+rVV10 single point of a slab in our DFT code, 3 runs (15 to 69 atoms): 23 to 323 s each on 16 vCPUs (Intel Xeon)."]}